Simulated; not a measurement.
{"material": "Pm-3m TmAu(100) on Pc Ag₂ZnSiO₄(010)", "family": "metals on semiconductors and insulators", "design": {"substrate": "Ag2ZnSiO4", "film": "TmAu", "fit": 1}, "method": "One abrupt interface between two stoichiometric slabs in vacuum, at 0 K, with the film strained to the substrate. Indices are on the axes of each space group's standard setting. Each crystal was relaxed beforehand in r²SCAN+rVV10 in VASP. The learned potential PET-MAD ranked its faces and endings, and with D3 chose the arrangement, and but for magnetic metals and some other magnets set the film's thinning and inner displacements and each slab's far face, which DFT holds as they are. r²SCAN+rVV10 in our DFT code (PAW, 480 eV, dipole correction) relaxed up to 6 Å on each side of the interface, and the same atoms of each slab alone, for up to three pairs of endings. The values are those of the pair with the highest work of separation less the cost of its two cuts, which is the potential's less what the bare slabs gain in DFT. Band edges are those of the unstrained bulk crystals in HSE06, plus any spin–orbit shift from r²SCAN in VASP, lined up by the atoms' potentials in each slab's middle, and followed to the interface along any field there.", "check_against_measurements": {"summary": "The barriers were compared with published measurements on 249 pairs, whatever face was measured and with a pair's two barriers related by its measured gap, and were 0.45 eV off for electrons and 0.53 for holes (root mean square), with the largest misses on wide gaps. Their differences between two substrates under one metal beat predicting none, though for electrons only narrowly without the gaps of over 5 eV, but those between two metals on one substrate didn't: they were 0.44 eV off against 0.38, though 70% of those measured at 0.2 eV or more had the right sign. The works were compared with those of 62 pairs, mostly from liquid drops on ceramics or glass and then raised by 28% (the median by which the solid metals' calculated surface energies exceed their liquids' measured surface tensions), and were 0.76 J/m² too high on average, most of all on nitrides, SiC and diamond, and their differences were worse than predicting none (1.04 against 0.54 J/m²). The dipole is unchecked. Where two metals' barriers were calculated to differ by 0.65 eV or more, the measured difference was typically a third of that, so a ranking of metals is the calculation's, and may not hold in real contacts. The 25 electron barriers that were calculated at 0.6 eV or less, with 1.5 eV or more for holes, were 0.5 eV too low on average. About a fifth of the library was added after this comparison: most of its magnets, ordered alloys and semimetals, every crystal of over 24 atoms, and those with Pr, Nd or a noble gas. Eleven electron barriers with those metals, seven of them Cr's, were then 0.77 eV off, or 0.43 without Cr on BN, which was 2.2 eV too low. Three more were stopped unfinished.", "properties": {"electron barrier": {"bar": "missed, with an error in a change of substrate of 0.63 eV, against a bar of 0.40 and 1.31 for predicting no change", "least_change_taken_as_resolved": "0.65 eV"}, "hole barrier": {"bar": "missed, with an error in a change of substrate of 0.80 eV, against a bar of 0.40 and 1.71 for predicting no change", "least_change_taken_as_resolved": "0.8 eV"}}, "failed": {"a barrier's change between two metals on one substrate": "an error of 0.44 eV, against a bar of 0.40 and 0.38 for predicting no change", "work of separation": "an error in a change of 1.04 J/m², against a bar of 0.45 and 0.54 for predicting no change"}}, "known_limit": "Against measurements of liquid metals on crystals with a gap, this method's works of separation did worse than predicting no change. They are those of ideal, clean faces, and can be many times the measured ones, above all on diamond, SiC and nitrides. Where our DFT code holds a lanthanide's 4f shell in the core, it uses pslibrary's PAW files with an added f projector. That projector was set by agreement with VASP, so a repeat in VASP isn't wholly independent.", "warnings": ["The 4f electrons of Tm are held in the core, as for a trivalent atom, by pslibrary's PAW files with an added f projector that was set by agreement with VASP.", "Nothing tests how far the two crystals would react in time, or whether this interface could be grown. Other faces, endings or oxygen contents can give very different values."], "caution": "Some of these results are doubtful; see the notes after them.", "substrate": {"formula": "Ag2ZnSiO4", "space_group": "Pc", "lattice_lengths_A": [5.418, 5.459, 8.739], "face": "(010)", "cells_in_the_ending": 1, "outer_planes_before_relaxing": "AgZnO, O at 0.3 Å, AgSiO at 0.8 Å, O at 1.4 Å", "on_the_relaxed_bare_face": "each element's outermost atom lies at a depth of 0.0 Å for O, 0.4 Å for Ag, 0.7 Å for Zn and 0.8 Å for Si", "hse06_gap_eV": 2.18, "r2scan_rvv10_gap_without_spin_orbit_coupling_eV": 0.99, "spin_orbit_coupling_included": true, "bare_ionisation_energy_eV": 6.98, "bare_electron_affinity_eV": 4.8}, "film": {"formula": "TmAu", "space_group": "Pm-3m", "lattice_lengths_A": [3.51, 3.51, 3.51], "face": "(100)", "cells_in_the_ending": 1, "outer_planes_before_relaxing": "Tm, Au at 1.8 Å", "on_the_relaxed_bare_face": "each element's outermost atom lies at a depth of 0.0 Å for Tm and 1.4 Å for Au", "note": "The lattice lengths are the unstrained crystal's, and the bare levels the strained film's.", "bare_work_function_eV": 3.53}, "fit": "6 cells of TmAu(100) on 2 of Ag₂ZnSiO₄(010), with [010] along [101], in 75.3 Å² and 208 atoms; the film is strained by +3.1% and −1.2% in the plane and −1.1% along its normal", "values": {"electron_barrier_eV": 0.22, "hole_barrier_eV": 1.96, "work_of_separation_J_per_m2": 3.63, "shortest_distance_across_A": 2.1, "interface_dipole_eV": -1.49}, "standard_errors": {"electron_barrier_eV": 0.2, "hole_barrier_eV": 0.2, "interface_dipole_eV": 0.2}, "definitions": {"electron_barrier_eV": "The substrate's conduction edge less the Fermi level.", "hole_barrier_eV": "The Fermi level less the substrate's valence edge.", "work_of_separation_J_per_m2": "The energy to part the interface into two relaxed slabs, with the film still strained.", "shortest_distance_across_A": "The shortest distance between an atom of the substrate and one of the film.", "interface_dipole_eV": "How far joining raises the film's levels against the substrate's, from where a common vacuum level puts them.", "standard_errors": "Rough allowances for tied endings, a field in a slab, charge in r²SCAN's bands or a semimetal's gap on the k-mesh. They aren't statistical, and leave out the method's own error."}, "search": ["the learned potential PET-MAD, with D3's dispersion, relaxed 32 placings of 2 pairs of endings, and has a work of separation of 3.46 J/m² for this one", "Ag₂ZnSiO₄ ends, before relaxing and in one cell of its face, in AgZnO, O at 0.3 Å, AgSiO at 0.8 Å, O at 1.4 Å", "TmAu ends, before relaxing and in one cell of its face, in Tm, Au at 1.8 Å", "the potential has no spin, and was given Y in place of Tm"], "other_endings": [], "bonding": "shortest distance across 2.10 Å (Tm–O, the film's atom first); contacts within 1.17 times their covalent radii and 0.7 Å of both atoms' shortest: Tm–O 17.3 per nm² at 2.10–2.45 Å, Au–Zn 1.3 per nm² at 2.79 Å", "structure": {"cell_A": [[-0.117, 6.947, 0.0], [-10.837, 0.0, 0.0], [0.0, 0.0, 53.76]], "symbols": "O Zn Ag O O Ag Si O O Si Ag O O Ag Zn O O Zn Ag O O Ag Si O O Si Ag O O Ag Zn O O Zn Ag O O Ag Si O O Si Ag O O Ag Zn O O Zn Ag O O Ag Si O O Si Ag O O Ag Zn O O Zn Ag O O Ag Si O O Si Ag O O Ag Zn O O Zn Ag O O Ag Si O O Si Ag O O Ag Zn O O Zn Ag O O Ag Si O O Si Ag O O Ag Zn O O Zn Ag O O Ag Si O O Si Ag O O Ag Zn O O Zn Ag O O Ag Si O O Si Ag O O Ag Zn O O Zn Ag O O Ag Si O O Si Ag O O Ag Zn O Au Tm Au Tm Au Tm Au Tm Au Tm Au Tm Au Tm Au Tm Au Tm Au Tm Au Tm Au Tm Au Tm Au Tm Au Tm Au Tm Au Tm Au Tm Au Tm Au Tm Au Tm Au Tm Au Tm Au Tm", "substrate_atoms": 160, "positions_from_the_learned_potential_A": [[-3.16, 6.5, 6.92], [-5.26, 3.64, 7.65], [-5.2, 0.05, 7.38], [-3.44, 3.81, 7.27], [-1.09, 5.03, 7.65], [-2.79, 1.66, 7.42], [-2.71, 5.21, 7.77], [-0.48, 2.0, 8.37], [-3.14, 5.39, 9.36], [-5.43, 1.7, 9.93], [-10.89, 5.24, 10.09], [-3.83, 1.45, 10.04], [-0.81, 0.39, 10.47], [-2.72, 3.42, 10.46], [-2.83, 6.92, 10.51], [-0.41, 3.04, 10.79], [-3.17, 6.5, 12.4], [-5.45, 3.46, 12.65], [-5.47, 6.92, 12.7], [-3.54, 3.85, 12.73], [-1.15, 4.94, 13.18], [-2.76, 1.72, 13.2], [-2.76, 5.18, 13.28], [-0.44, 1.95, 13.81], [-3.21, 5.43, 14.84], [-5.41, 1.7, 15.36], [-0.11, 5.2, 15.45], [-3.8, 1.47, 15.47], [-0.78, 0.38, 15.92], [-2.7, 3.45, 15.95], [-2.8, 6.93, 16.0], [-0.41, 3.03, 16.24], [-3.17, 6.5, 17.86], [-5.45, 3.46, 18.11], [-5.47, 6.92, 18.16], [-3.54, 3.85, 18.19], [-1.15, 4.94, 18.64], [-2.76, 1.72, 18.66], [-2.76, 5.18, 18.74], [-0.44, 1.95, 19.27], [-3.21, 5.43, 20.3], [-5.41, 1.7, 20.82], [-0.11, 5.2, 20.91], [-3.8, 1.47, 20.93], [-0.78, 0.38, 21.38], [-2.7, 3.45, 21.41], [-2.8, 6.93, 21.45], [-0.41, 3.03, 21.7], [-3.17, 6.5, 23.32], [-5.45, 3.46, 23.57], [-5.47, 6.92, 23.62], [-3.54, 3.85, 23.64], [-1.15, 4.94, 24.1], [-2.76, 1.72, 24.12], [-2.76, 5.18, 24.2], [-0.44, 1.95, 24.73], [-3.21, 5.43, 25.76], [-5.41, 1.7, 26.28], [-0.11, 5.2, 26.37], [-3.8, 1.47, 26.38], [-0.78, 0.38, 26.84], [-2.7, 3.45, 26.87], [-2.8, 6.93, 26.91], [-0.41, 3.03, 27.16], [-3.47, 6.42, 28.65], [-5.58, 3.54, 29.02], [-5.45, 0.22, 29.15], [-3.69, 3.83, 29.25], [-1.26, 4.96, 29.01], [-2.5, 1.96, 29.51], [-2.79, 5.19, 29.45], [-10.67, 3.06, 31.07], [-2.83, 5.57, 31.07], [-6.18, 1.41, 31.94], [-10.53, 6.29, 31.76], [-5.0, 0.33, 32.21], [-10.29, 1.34, 33.24], [-3.33, 2.38, 32.26], [-1.76, 0.51, 31.4], [-0.52, 3.58, 33.65], [-8.58, 6.5, 6.92], [-10.68, 3.64, 7.65], [-10.62, 0.05, 7.38], [-8.86, 3.81, 7.27], [-6.5, 5.03, 7.65], [-8.21, 1.66, 7.42], [-8.13, 5.21, 7.77], [-5.9, 2.0, 8.37], [-8.56, 5.39, 9.36], [-10.85, 1.7, 9.93], [-5.47, 5.24, 10.09], [-9.25, 1.45, 10.04], [-6.23, 0.39, 10.47], [-8.14, 3.42, 10.46], [-8.25, 6.92, 10.51], [-5.83, 3.04, 10.79], [-8.59, 6.5, 12.4], [-10.87, 3.46, 12.65], [-10.89, 6.92, 12.7], [-8.96, 3.85, 12.73], [-6.57, 4.94, 13.18], [-8.18, 1.72, 13.2], [-8.18, 5.18, 13.28], [-5.86, 1.95, 13.81], [-8.63, 5.43, 14.84], [-10.83, 1.7, 15.36], [-5.53, 5.2, 15.45], [-9.22, 1.47, 15.47], [-6.19, 0.38, 15.92], [-8.12, 3.45, 15.95], [-8.22, 6.93, 16.0], [-5.82, 3.03, 16.24], [-8.59, 6.5, 17.86], [-10.87, 3.46, 18.11], [-10.89, 6.92, 18.16], [-8.96, 3.85, 18.19], [-6.57, 4.94, 18.64], [-8.18, 1.72, 18.66], [-8.18, 5.18, 18.74], [-5.86, 1.95, 19.27], [-8.63, 5.43, 20.3], [-10.83, 1.7, 20.82], [-5.53, 5.2, 20.91], [-9.22, 1.47, 20.93], [-6.19, 0.38, 21.38], [-8.12, 3.45, 21.41], [-8.22, 6.93, 21.45], [-5.82, 3.03, 21.7], [-8.59, 6.5, 23.32], [-10.87, 3.46, 23.57], [-10.89, 6.92, 23.62], [-8.96, 3.85, 23.64], [-6.57, 4.94, 24.1], [-8.18, 1.72, 24.12], [-8.18, 5.18, 24.2], [-5.86, 1.95, 24.73], [-8.63, 5.43, 25.76], [-10.83, 1.7, 26.28], [-5.53, 5.2, 26.37], [-9.22, 1.47, 26.38], [-6.19, 0.38, 26.84], [-8.12, 3.45, 26.87], [-8.22, 6.93, 26.91], [-5.82, 3.03, 27.16], [-8.89, 6.58, 28.73], [-0.1, 3.41, 29.11], [-0.3, 0.32, 29.19], [-9.02, 3.91, 28.99], [-6.7, 5.11, 29.27], [-8.55, 1.74, 29.54], [-8.31, 5.28, 29.52], [-6.02, 2.08, 30.46], [-8.61, 5.46, 31.12], [-10.3, 2.84, 32.56], [-4.9, 4.95, 31.75], [-8.88, 3.36, 33.22], [-7.69, 0.82, 32.13], [-7.25, 3.73, 31.57], [-7.41, 5.89, 32.82], [-6.14, 2.1, 33.54], [-3.33, 2.84, 46.84], [-5.11, 1.1, 45.26], [-3.32, 2.85, 43.42], [-5.1, 1.11, 41.64], [-3.32, 2.84, 39.91], [-5.16, 1.14, 37.96], [-3.38, 2.76, 36.23], [-4.68, 0.53, 34.38], [-10.56, 2.84, 46.84], [-1.49, 1.1, 45.26], [-10.55, 2.85, 43.42], [-1.49, 1.11, 41.64], [-10.55, 2.84, 39.91], [-1.66, 1.05, 38.1], [-10.4, 2.66, 36.72], [-1.22, 1.41, 34.53], [-6.94, 2.84, 46.84], [-8.72, 1.1, 45.26], [-6.94, 2.85, 43.42], [-8.71, 1.11, 41.64], [-6.93, 2.84, 39.91], [-8.6, 1.02, 38.13], [-7.08, 2.97, 36.63], [-8.28, 1.41, 34.28], [-3.39, 6.32, 46.84], [-5.16, 4.58, 45.26], [-3.38, 6.32, 43.42], [-5.16, 4.58, 41.64], [-3.38, 6.32, 39.91], [-5.07, 4.69, 37.98], [-2.86, 5.86, 35.73], [-5.43, 3.97, 34.48], [-10.61, 6.32, 46.84], [-1.55, 4.58, 45.26], [-10.61, 6.32, 43.42], [-1.54, 4.58, 41.64], [-10.6, 6.32, 39.91], [-1.49, 4.52, 37.95], [-10.68, 6.61, 36.55], [-2.11, 4.91, 32.99], [-7.0, 6.32, 46.84], [-8.78, 4.58, 45.26], [-6.99, 6.32, 43.42], [-8.77, 4.58, 41.64], [-6.99, 6.32, 39.91], [-8.75, 4.65, 38.17], [-7.12, 6.09, 35.81], [-9.67, 4.71, 34.78]], "relaxed_positions_A": [[-3.16, 6.5, 6.92], [-5.26, 3.64, 7.65], [-5.2, 0.05, 7.38], [-3.44, 3.81, 7.27], [-1.09, 5.03, 7.65], [-2.79, 1.66, 7.42], [-2.71, 5.21, 7.77], [-0.48, 2.0, 8.37], [-3.14, 5.39, 9.36], [-5.43, 1.7, 9.93], [-10.89, 5.24, 10.09], [-3.83, 1.45, 10.04], [-0.81, 0.39, 10.47], [-2.72, 3.42, 10.46], [-2.83, 6.92, 10.51], [-0.41, 3.04, 10.79], [-3.17, 6.5, 12.4], [-5.45, 3.46, 12.65], [-5.47, 6.92, 12.7], [-3.54, 3.85, 12.73], [-1.15, 4.94, 13.18], [-2.76, 1.72, 13.2], [-2.76, 5.18, 13.28], [-0.44, 1.95, 13.81], [-3.21, 5.43, 14.84], [-5.41, 1.7, 15.36], [-0.11, 5.2, 15.45], [-3.8, 1.47, 15.47], [-0.78, 0.38, 15.92], [-2.7, 3.45, 15.95], [-2.8, 6.93, 16.0], [-0.41, 3.03, 16.24], [-3.17, 6.5, 17.86], [-5.45, 3.46, 18.11], [-5.47, 6.92, 18.16], [-3.54, 3.85, 18.19], [-1.15, 4.94, 18.64], [-2.76, 1.72, 18.66], [-2.76, 5.18, 18.74], [-0.44, 1.95, 19.27], [-3.21, 5.43, 20.3], [-5.41, 1.7, 20.82], [-0.11, 5.2, 20.91], [-3.8, 1.47, 20.93], [-0.78, 0.38, 21.38], [-2.7, 3.45, 21.41], [-2.8, 6.93, 21.45], [-0.41, 3.03, 21.7], [-3.17, 6.5, 23.32], [-5.45, 3.46, 23.57], [-5.47, 6.92, 23.62], [-3.54, 3.85, 23.64], [-1.15, 4.94, 24.1], [-2.76, 1.72, 24.12], [-2.76, 5.18, 24.2], [-0.44, 1.95, 24.73], [-3.21, 5.43, 25.76], [-5.41, 1.7, 26.28], [-0.11, 5.2, 26.37], [-3.8, 1.47, 26.38], [-0.78, 0.38, 26.84], [-2.7, 3.45, 26.87], [-2.8, 6.93, 26.91], [-0.41, 3.03, 27.16], [-3.43, 6.42, 28.68], [-5.59, 3.5, 29.03], [-5.41, 0.2, 29.14], [-3.69, 3.81, 29.23], [-1.24, 4.96, 29.06], [-2.47, 1.94, 29.51], [-2.79, 5.16, 29.47], [-10.47, 2.89, 30.99], [-2.84, 5.5, 31.1], [-6.17, 1.44, 31.96], [-10.53, 6.22, 31.86], [-4.97, 0.38, 32.26], [-10.25, 1.34, 33.28], [-3.31, 2.34, 32.25], [-1.74, 0.46, 31.4], [-0.54, 3.58, 33.5], [-8.58, 6.5, 6.92], [-10.68, 3.64, 7.65], [-10.62, 0.05, 7.38], [-8.86, 3.81, 7.27], [-6.5, 5.03, 7.65], [-8.21, 1.66, 7.42], [-8.13, 5.21, 7.77], [-5.9, 2.0, 8.37], [-8.56, 5.39, 9.36], [-10.85, 1.7, 9.93], [-5.47, 5.24, 10.09], [-9.25, 1.45, 10.04], [-6.23, 0.39, 10.47], [-8.14, 3.42, 10.46], [-8.25, 6.92, 10.51], [-5.83, 3.04, 10.79], [-8.59, 6.5, 12.4], [-10.87, 3.46, 12.65], [-10.89, 6.92, 12.7], [-8.96, 3.85, 12.73], [-6.57, 4.94, 13.18], [-8.18, 1.72, 13.2], [-8.18, 5.18, 13.28], [-5.86, 1.95, 13.81], [-8.63, 5.43, 14.84], [-10.83, 1.7, 15.36], [-5.53, 5.2, 15.45], [-9.22, 1.47, 15.47], [-6.19, 0.38, 15.92], [-8.12, 3.45, 15.95], [-8.22, 6.93, 16.0], [-5.82, 3.03, 16.24], [-8.59, 6.5, 17.86], [-10.87, 3.46, 18.11], [-10.89, 6.92, 18.16], [-8.96, 3.85, 18.19], [-6.57, 4.94, 18.64], [-8.18, 1.72, 18.66], [-8.18, 5.18, 18.74], [-5.86, 1.95, 19.27], [-8.63, 5.43, 20.3], [-10.83, 1.7, 20.82], [-5.53, 5.2, 20.91], [-9.22, 1.47, 20.93], [-6.19, 0.38, 21.38], [-8.12, 3.45, 21.41], [-8.22, 6.93, 21.45], [-5.82, 3.03, 21.7], [-8.59, 6.5, 23.32], [-10.87, 3.46, 23.57], [-10.89, 6.92, 23.62], [-8.96, 3.85, 23.64], [-6.57, 4.94, 24.1], [-8.18, 1.72, 24.12], [-8.18, 5.18, 24.2], [-5.86, 1.95, 24.73], [-8.63, 5.43, 25.76], [-10.83, 1.7, 26.28], [-5.53, 5.2, 26.37], [-9.22, 1.47, 26.38], [-6.19, 0.38, 26.84], [-8.12, 3.45, 26.87], [-8.22, 6.93, 26.91], [-5.82, 3.03, 27.16], [-8.81, 6.63, 28.75], [-0.05, 3.45, 29.09], [-0.26, 0.28, 29.2], [-8.99, 3.96, 28.97], [-6.66, 5.1, 29.34], [-8.63, 1.74, 29.7], [-8.27, 5.3, 29.54], [-6.02, 2.04, 30.45], [-8.61, 5.48, 31.14], [-10.25, 2.81, 32.53], [-4.97, 5.03, 31.76], [-8.87, 3.39, 33.24], [-7.67, 0.85, 32.19], [-7.25, 3.71, 31.59], [-7.43, 5.89, 32.84], [-6.12, 2.15, 33.56], [-3.39, 2.9, 46.57], [-5.16, 1.16, 44.99], [-3.38, 2.91, 43.15], [-5.16, 1.17, 41.37], [-3.38, 2.9, 39.64], [-5.23, 1.2, 37.84], [-3.45, 2.82, 36.23], [-4.7, 0.59, 34.4], [-10.62, 2.9, 46.57], [-1.55, 1.16, 44.99], [-10.61, 2.91, 43.15], [-1.55, 1.17, 41.37], [-10.61, 2.9, 39.64], [-1.75, 1.09, 37.88], [-10.48, 2.69, 36.62], [-1.21, 1.41, 34.43], [-7.0, 2.9, 46.57], [-8.78, 1.16, 44.99], [-7.0, 2.91, 43.15], [-8.77, 1.17, 41.37], [-6.99, 2.9, 39.64], [-8.64, 1.07, 37.93], [-7.11, 3.04, 36.56], [-8.25, 1.46, 34.26], [-3.45, 6.38, 46.57], [-5.22, 4.64, 44.99], [-3.44, 6.38, 43.15], [-5.22, 4.64, 41.37], [-3.44, 6.38, 39.64], [-5.11, 4.76, 37.79], [-2.91, 5.86, 35.59], [-5.43, 4.0, 34.41], [-10.67, 6.38, 46.57], [-1.61, 4.64, 44.99], [-10.67, 6.38, 43.15], [-1.6, 4.64, 41.37], [-10.66, 6.38, 39.64], [-1.54, 4.57, 37.81], [-10.72, 6.63, 36.46], [-2.17, 4.86, 32.98], [-7.06, 6.38, 46.57], [-8.84, 4.64, 44.99], [-7.05, 6.38, 43.15], [-8.83, 4.64, 41.37], [-7.05, 6.38, 39.64], [-8.83, 4.7, 37.97], [-7.18, 6.05, 35.62], [-9.77, 4.71, 34.68]], "largest_force_eV_per_A": 0.056}, "notes_on_the_results": {"warnings": ["The Fermi level has reached r²SCAN's own conduction band, whose carriers hold it back, so the barriers are less sure. The edges are read just behind the relaxed atoms.", "The joined cell has rearranged, moving an atom of O in Ag₂ZnSiO₄ by 2.4 Å and an atom of Tm in TmAu by 1.6 Å, and another search could end elsewhere.", "The crystals have begun to react or mix, and the values include that. These atoms have lost at least half of their shortest bonds to their own crystal, and are bonded to the other: 2 Ag of Ag₂ZnSiO₄ (from O to Tm) and 1 Zn of Ag₂ZnSiO₄ (from O to Tm).", "In the joined cell, through much of the slab of TmAu, some distances between neighbours have changed by about 0.4 Å beyond any strain, so it may no longer have the structure that is named."]}, "run_times": ["structure search with the learned potential PET-MAD and D3 (208 atoms): 978 s on 16 vCPUs (AMD EPYC).", "r²SCAN+rVV10 potentials and edges of a bulk crystal in our DFT code (16 atoms): 14 s on 16 vCPUs (Intel Xeon).", "HSE06 band edges of a bulk crystal in our DFT code (16 atoms): 18 s on 16 vCPUs (AMD EPYC).", "r²SCAN+rVV10 relaxation of a slab in our DFT code, 3 runs (48 to 208 atoms): 51 to 1,072 s each on 16 vCPUs (AMD EPYC, Intel Xeon).", "r²SCAN+rVV10 single point of a slab in our DFT code, 2 runs (160 to 208 atoms): 205 to 602 s each on 60 vCPUs (Intel Xeon).", "r²SCAN+rVV10 single point of a slab in our DFT code (48 atoms): 79 s on 16 vCPUs (AMD EPYC)."]}